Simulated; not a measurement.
{"formula": "V7Rh6", "space_group": "R-3m", "property": "Bader charges", "method": {"name": "r²SCAN, with Bader's analysis of the density", "program": "our DFT code", "known_error": "In our tests on over 100 crystals, our DFT code's and VASP's mean charges of an element differed by 0.01 e in the median, and by about 0.3 e at most, in perchlorates, where our DFT code's match a calculation with all the electrons."}, "notes": ["Sites are numbered by element in the order of the structure's list, and are given only where an element's atoms differ by 0.05 e or more.", "A Bader charge is not an oxidation state: in a salt it's usually smaller, and in an alloy it also counts how the atoms share the space.", "Our own script averages the atoms' charges, and gives any maximum of the density on a bond between two like atoms of a non-metal or metalloid to those atoms.", "Electrons between the atoms, as in an electride, count as an atom's unless the density has a maximum there.", "The remaining notes are on the crystal's structure and ground state.", "r²SCAN can give a metal moments that are too large, or that the real one lacks, and can choose the wrong order.", "r²SCAN's large moments on V made several metals' volumes over 5% too large in our tests."], "caution": "The crystal's structure or ground state is in some doubt; see the notes after the results.", "structure": {"cell": {"a": 5.092, "c": 24.58}, "sites": [["V", "3a", 0, 0, 0], ["V", "6c", 0, 0, 0.1646], ["V", "6c", 0, 0, 0.3541], ["V", "6c", 0, 0, 0.4569], ["Rh", "18h", 0.1639, 0.8361, 0.7455]], "relaxed_in": "r²SCAN", "starting_structure": "a guess, made by putting other elements into a known structure and scaling its cell"}, "values": {"mean_charges_e": {"V": 0.91, "Rh": -1.06}, "charges_of_unlike_sites_e": {"V1": 0.96, "V2": 1.03, "V3": 1.01, "V4": 0.65}, "mean_basin_volumes_Å3": {"V": 11.4, "Rh": 17.4}}, "ground_state": {"method": "r²SCAN", "program": "our DFT code", "energy_above_hull_meV_per_atom": 197, "magnetic_order": "antiferromagnetic"}, "notes_on_the_results": {"notes": ["The remaining notes are on the crystal's structure and ground state.", "In its magnetic order, a distortion shifts atoms by up to 0.02 Å, which is averaged out in the structure that is given."]}, "run_times": {"this_property": ["Our DFT code, r²SCAN single point with Bader charges (26 atoms, 256 k-points, spin-polarised): 3.2 min on 16 vCPUs (AMD EPYC)."]}}